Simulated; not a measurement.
{"series": "Thermal ALD from Ti(CH3)Cl3 and Si2Cl6 and then H2", "what_changes": "the film or its face", "about": "These values are gathered from the members' own records, and the series may have further members that aren't given here. A pair of members is compared in the methods that have both. The methods disagree on it if two put it in opposite orders, each by more than any stated margin, and it's otherwise too close to tell if one is within that margin. Signs are counted likewise. A percentage is null where the mean size is within the margin. Agreement between methods doesn't show that they're right.", "quantities": [{"quantity": "the lowest temperature at which the precursor by itself goes on depositing its metal, or a carbide, nitride, oxide or phosphide of it, in K", "methods_and_checks": ["Our own mean-field simulations of thermal ALD on one face of the film, every 25 °C from 50 to 650 °C, with rate constants from plane-wave DFT: rev-vdW-DF2's structures and vibrations, and each functional's single points. Doses are 10 Pa of the precursor for 2 s and 100 Pa of each co-reactant for 10 s. optB88-vdW is close kin to rev-vdW-DF2, and RPBE has no dispersion, which can give a molecule a false barrier to landing. The model has only the film's own surface and buries free carbon only where a quantity says so, so it can miss the decomposition that ends a real window. It assumes that by-products never return, so that an uphill cycle can run, that a dose of Si or B limits itself, and that just one layer of a compound film can react in a cycle, and mixes freely. It also assumes that H and a co-reactant's own species don't crowd the precursor's, though in DFT's layers they do. Many windows rest on that, so a note gives rev-vdW-DF2's value with shared crowding where it differs. Each cycle has its own list of steps, whose choice can change a carbon-bearing precursor's growth hundreds of times, and decide whether there is any. A full layer can jam, since a step's products need their whole size in it, which can give a false lack of growth. Growth can be very sensitive to those sizes: making one residue 7% smaller cut one cycle's a hundredfold, and giving fragments that differ only in H their own sizes, in place of one, moved some onsets by over 200 K, in several functionals alike. Growth counts as the film's where it's near its composition, the precursor doesn't go on depositing with its residues, and no one foreign solid stays favoured, with over one atom a nm² of its foreign elements on the face, through all the doses (in unlimited growth, the precursor's) of the last cycle, or of most of the last ones where they swing. One usually is after some dose, so a real film may be impure. Growth doesn't count as self-limited where a longer dose of the precursor, or of a co-reactant with Al or Zn, was found to raise the deposit steeply, to several layers. All four functionals put every checked deposition from a halide, a carbonyl or RuO4 too far uphill, by about half of its enthalpy's mean size, so a lack of growth, or etching, may be false even where they agree. This model missed our pass mark against published processes (70% of each outcome right, and temperatures within 50 K, better than guessing their median and 75% in order). So did an earlier version, whose cases guided its changes. It ran at its own doses, on flat faces, and is fitted to no case, but wasn't built blind to any. Growth counted, self-limited or not, at any temperature that the paper tried, unless one foreign solid stayed favoured. The figures are rev-vdW-DF2's. Its new cases are too few for a pass. Of 6 processes that grew the metal, it grew it in 3, but all of those are just old cases with one more dose. In 6 that grew an oxide or a nitride, it grew no metal, but nothing else either. For 7 precursors, its temperatures of decomposition were a mean 219 K from the published ones (42% of the absolute temperature; +162 K with its sign), or 120 K (23%; +40 K) if their carbon can become graphite, against 85 K for guessing their median. Many of the published ones are only upper bounds, and one is disputed. On the old cases, which are no test of the changes, it grew the metal in 19 of the 24 that did (RPBE in 4, and rev-vdW-DF2 in 2 if every adsorbate crowds every other), and wrongly in 3 of the 11 that didn't. It was off by 78 K (16%; +58 K) in 18 lowest reported temperatures of growth, against 47 K for guessing, and by 267 K (50%; +255 K) in 8 of decomposition, or 126 K (24%; +37 K) with graphite, against 86 K. Temperatures outside 50 to 650 °C count as those ends, and without graphite 9 of the 15 precursors didn't decompose below 650 °C. Most of the processes that grew the metal burn the ligands of Ru, Rh or Ir, and none confirms the model's growth from a chloride, or of a silicide or an aluminide. The model also missed our pass mark on published processes for Co, Cu, Ni, Pt, W and four nitrides, with no silicide or aluminide among them. They were listed beforehand, but the model was then changed after runs on closely related cycles, and a few weren't calculated. In rev-vdW-DF2 it grew the metal in 13 of 15 that did (7 if every adsorbate crowds every other, and 4 in RPBE), though two of those were only a Cu precursor's own decomposition. The count stayed at 13 until more of nitrogen's steps were added, which made it 14, but that came after these results had been seen, so the gain is no test. It grew the metal in just 2 of 12 more that had been set aside as poorer tests. It grew a conducting nitride in 2 of 10 that did, and only from 450 °C. Of 28 that gave an oxide, another nitride or nothing, it wrongly grew the conductor in 11 (4 with that crowding), and nothing in 14. With O₂ or O₃ as the only co-reactant, all 12 processes of Co, Cu, Ni and W really gave oxides, but it gave the metal in 7. It was off by a mean 122 K (23% of the absolute temperature; +89 K with its sign) in 11 lowest reported temperatures of growth, most of all on the nitrides, against 79 K for guessing their median. In 11 temperatures of decomposition, many only bounds and none on Cu or Ni, it was off by 264 K (51%; +264 K), or 135 K (26%; +84 K) with graphite, against 66 K. Those figures count as 650 °C the 2 that didn't grow below that, and the 7 that didn't decompose (1 with graphite)."], "members": [{"member": "C49-TiSi₂(021)", "note": "No temperature can be given in rev-vdW-DF2, r²SCAN+rVV10, optB88-vdW and RPBE. With shared crowding, 598 K. The precursor's carbon has no sink in the model's main runs, so any that stays shuts the face, and limits the growth by assumption. A lack of deposition by the precursor alone, or a window's upper end, is therefore no sign that it's stable. In the other limit, if its carbon can also become graphite with no barrier, which may be too easy, the precursor alone first goes on depositing at 200 °C in rev-vdW-DF2. Only bare C atoms and chains become graphite, so any other fragments can jam the face, and delay that by over 100 K. In optB88-vdW the equations couldn't be integrated at some temperatures up to 400 °C, which count as giving no growth."}, {"member": "C54-TiSi₂(111)", "note": "No temperature can be given in rev-vdW-DF2, r²SCAN+rVV10, optB88-vdW and RPBE. The precursor's carbon has no sink in the model's main runs, so any that stays shuts the face, and limits the growth by assumption. A lack of deposition by the precursor alone, or a window's upper end, is therefore no sign that it's stable. In the other limit, if its carbon can also become graphite with no barrier, which may be too easy, the precursor alone first goes on depositing at 200 °C in rev-vdW-DF2. Only bare C atoms and chains become graphite, so any other fragments can jam the face, and delay that by over 100 K. Near or below the simulated amounts of C*, DFT's layers rebuild the face or react, so their saturation is unsure, and a real face may go on reacting."}, {"member": "C54-TiSi₂(131)", "note": "No temperature can be given in rev-vdW-DF2 and r²SCAN+rVV10. With shared crowding, 523 K. Its outcome depends on steps whose tops weren't found. Any metal from the precursor by itself grows at this compound face's rates, though it would soon cover the face, so such growth may be false. The precursor's carbon has no sink in the model's main runs, so any that stays shuts the face, and limits the growth by assumption. A lack of deposition by the precursor alone, or a window's upper end, is therefore no sign that it's stable. In the other limit, if its carbon can also become graphite with no barrier, which may be too easy, the precursor alone first goes on depositing at 275 °C in rev-vdW-DF2. Only bare C atoms and chains become graphite, so any other fragments can jam the face, and delay that by over 100 K. TiCl3 leaves as fast as its vapour pressure in the model allows at 200 to 225 °C in r²SCAN+rVV10; 225 to 250 °C in optB88-vdW. That rate is an upper bound, and the pressure can be several powers of ten off, so any etching, onset or end of growth there is unsure.", "optB88-vdW": 573.0, "RPBE": 598.0}, {"member": "Ti₅Si₃(0001)", "note": "With shared crowding, 548 K. Any metal from the precursor by itself grows at this compound face's rates, though it would soon cover the face, so such growth may be false. The precursor's carbon has no sink in the model's main runs, so any that stays shuts the face, and limits the growth by assumption. A lack of deposition by the precursor alone, or a window's upper end, is therefore no sign that it's stable. In the other limit, if its carbon can also become graphite with no barrier, which may be too easy, the precursor alone first goes on depositing at 425 °C in rev-vdW-DF2. Only bare C atoms and chains become graphite, so any other fragments can jam the face, and delay that by over 100 K. TiCl3 leaves as fast as its vapour pressure in the model allows at 200 °C in r²SCAN+rVV10. That rate is an upper bound, and the pressure can be several powers of ten off, so any etching, onset or end of growth there is unsure. Near or below the simulated amounts of C*, DFT's layers rebuild the face or react, so their saturation is unsure, and a real face may go on reacting.", "rev-vdW-DF2": 798.0, "r²SCAN+rVV10": 773.0, "optB88-vdW": 648.0, "RPBE": 598.0}], "agreement": {"margin": 25.0, "all methods but RPBE": {"on_each_member's_sign": {"agree": 1, "disagree": 0}, "on_each_pair's_order": {"agree": 0, "disagree": 0}}, "all methods": {"on_each_member's_sign": {"agree": 2, "disagree": 0}, "on_each_pair's_order": {"agree": 0, "disagree": 0, "too_close_to_tell": 1}}, "RPBE against optB88-vdW": {"on_each_member's_sign": {"agree": 2, "disagree": 0}, "on_each_pair's_order": {"agree": 0, "disagree": 0, "too_close_to_tell": 1}, "mean_difference": -12.5, "mean_absolute_difference_as_percent_of_the_mean_size": 6.1, "mean_absolute_difference_in_changes_between_members_as_percent_of_their_mean_size": 100.0}}}, {"quantity": "the lowest temperature at which one dose of the precursor by itself leaves a C atom a nm² in broken ligands, in K", "methods_and_checks": ["Our own mean-field simulations of thermal ALD on one face of the film, every 25 °C from 50 to 650 °C, with rate constants from plane-wave DFT: rev-vdW-DF2's structures and vibrations, and each functional's single points. Doses are 10 Pa of the precursor for 2 s and 100 Pa of each co-reactant for 10 s. optB88-vdW is close kin to rev-vdW-DF2, and RPBE has no dispersion, which can give a molecule a false barrier to landing. The model has only the film's own surface and buries free carbon only where a quantity says so, so it can miss the decomposition that ends a real window. It assumes that by-products never return, so that an uphill cycle can run, that a dose of Si or B limits itself, and that just one layer of a compound film can react in a cycle, and mixes freely. It also assumes that H and a co-reactant's own species don't crowd the precursor's, though in DFT's layers they do. Many windows rest on that, so a note gives rev-vdW-DF2's value with shared crowding where it differs. Each cycle has its own list of steps, whose choice can change a carbon-bearing precursor's growth hundreds of times, and decide whether there is any. A full layer can jam, since a step's products need their whole size in it, which can give a false lack of growth. Growth can be very sensitive to those sizes: making one residue 7% smaller cut one cycle's a hundredfold, and giving fragments that differ only in H their own sizes, in place of one, moved some onsets by over 200 K, in several functionals alike. Growth counts as the film's where it's near its composition, the precursor doesn't go on depositing with its residues, and no one foreign solid stays favoured, with over one atom a nm² of its foreign elements on the face, through all the doses (in unlimited growth, the precursor's) of the last cycle, or of most of the last ones where they swing. One usually is after some dose, so a real film may be impure. Growth doesn't count as self-limited where a longer dose of the precursor, or of a co-reactant with Al or Zn, was found to raise the deposit steeply, to several layers. All four functionals put every checked deposition from a halide, a carbonyl or RuO4 too far uphill, by about half of its enthalpy's mean size, so a lack of growth, or etching, may be false even where they agree. This model missed our pass mark against published processes (70% of each outcome right, and temperatures within 50 K, better than guessing their median and 75% in order). So did an earlier version, whose cases guided its changes. It ran at its own doses, on flat faces, and is fitted to no case, but wasn't built blind to any. Growth counted, self-limited or not, at any temperature that the paper tried, unless one foreign solid stayed favoured. The figures are rev-vdW-DF2's. Its new cases are too few for a pass. Of 6 processes that grew the metal, it grew it in 3, but all of those are just old cases with one more dose. In 6 that grew an oxide or a nitride, it grew no metal, but nothing else either. For 7 precursors, its temperatures of decomposition were a mean 219 K from the published ones (42% of the absolute temperature; +162 K with its sign), or 120 K (23%; +40 K) if their carbon can become graphite, against 85 K for guessing their median. Many of the published ones are only upper bounds, and one is disputed. On the old cases, which are no test of the changes, it grew the metal in 19 of the 24 that did (RPBE in 4, and rev-vdW-DF2 in 2 if every adsorbate crowds every other), and wrongly in 3 of the 11 that didn't. It was off by 78 K (16%; +58 K) in 18 lowest reported temperatures of growth, against 47 K for guessing, and by 267 K (50%; +255 K) in 8 of decomposition, or 126 K (24%; +37 K) with graphite, against 86 K. Temperatures outside 50 to 650 °C count as those ends, and without graphite 9 of the 15 precursors didn't decompose below 650 °C. Most of the processes that grew the metal burn the ligands of Ru, Rh or Ir, and none confirms the model's growth from a chloride, or of a silicide or an aluminide. The model also missed our pass mark on published processes for Co, Cu, Ni, Pt, W and four nitrides, with no silicide or aluminide among them. They were listed beforehand, but the model was then changed after runs on closely related cycles, and a few weren't calculated. In rev-vdW-DF2 it grew the metal in 13 of 15 that did (7 if every adsorbate crowds every other, and 4 in RPBE), though two of those were only a Cu precursor's own decomposition. The count stayed at 13 until more of nitrogen's steps were added, which made it 14, but that came after these results had been seen, so the gain is no test. It grew the metal in just 2 of 12 more that had been set aside as poorer tests. It grew a conducting nitride in 2 of 10 that did, and only from 450 °C. Of 28 that gave an oxide, another nitride or nothing, it wrongly grew the conductor in 11 (4 with that crowding), and nothing in 14. With O₂ or O₃ as the only co-reactant, all 12 processes of Co, Cu, Ni and W really gave oxides, but it gave the metal in 7. It was off by a mean 122 K (23% of the absolute temperature; +89 K with its sign) in 11 lowest reported temperatures of growth, most of all on the nitrides, against 79 K for guessing their median. In 11 temperatures of decomposition, many only bounds and none on Cu or Ni, it was off by 264 K (51%; +264 K), or 135 K (26%; +84 K) with graphite, against 66 K. Those figures count as 650 °C the 2 that didn't grow below that, and the 7 that didn't decompose (1 with graphite)."], "members": [{"member": "C49-TiSi₂(021)", "note": "None up to 923 K in RPBE. Perhaps lower in rev-vdW-DF2, r²SCAN+rVV10 and optB88-vdW. With shared crowding, 473 K. The precursor's carbon has no sink in the model's main runs, so any that stays shuts the face, and limits the growth by assumption. A lack of deposition by the precursor alone, or a window's upper end, is therefore no sign that it's stable. In the other limit, if its carbon can also become graphite with no barrier, which may be too easy, the precursor alone first goes on depositing at 200 °C in rev-vdW-DF2. Only bare C atoms and chains become graphite, so any other fragments can jam the face, and delay that by over 100 K. In optB88-vdW the equations couldn't be integrated at some temperatures up to 400 °C, which count as giving no growth.", "rev-vdW-DF2": 323.0, "r²SCAN+rVV10": 323.0, "optB88-vdW": 323.0}, {"member": "C54-TiSi₂(111)", "note": "None up to 923 K in RPBE. Perhaps lower in rev-vdW-DF2, r²SCAN+rVV10 and optB88-vdW. The precursor's carbon has no sink in the model's main runs, so any that stays shuts the face, and limits the growth by assumption. A lack of deposition by the precursor alone, or a window's upper end, is therefore no sign that it's stable. In the other limit, if its carbon can also become graphite with no barrier, which may be too easy, the precursor alone first goes on depositing at 200 °C in rev-vdW-DF2. Only bare C atoms and chains become graphite, so any other fragments can jam the face, and delay that by over 100 K. Near or below the simulated amounts of C*, DFT's layers rebuild the face or react, so their saturation is unsure, and a real face may go on reacting.", "rev-vdW-DF2": 323.0, "r²SCAN+rVV10": 323.0, "optB88-vdW": 323.0}, {"member": "C54-TiSi₂(131)", "note": "Perhaps lower in rev-vdW-DF2, r²SCAN+rVV10, optB88-vdW and RPBE. Its outcome depends on steps whose tops weren't found. Any metal from the precursor by itself grows at this compound face's rates, though it would soon cover the face, so such growth may be false. The precursor's carbon has no sink in the model's main runs, so any that stays shuts the face, and limits the growth by assumption. A lack of deposition by the precursor alone, or a window's upper end, is therefore no sign that it's stable. In the other limit, if its carbon can also become graphite with no barrier, which may be too easy, the precursor alone first goes on depositing at 275 °C in rev-vdW-DF2. Only bare C atoms and chains become graphite, so any other fragments can jam the face, and delay that by over 100 K. TiCl3 leaves as fast as its vapour pressure in the model allows at 200 to 225 °C in r²SCAN+rVV10; 225 to 250 °C in optB88-vdW. That rate is an upper bound, and the pressure can be several powers of ten off, so any etching, onset or end of growth there is unsure.", "rev-vdW-DF2": 323.0, "r²SCAN+rVV10": 323.0, "optB88-vdW": 323.0, "RPBE": 323.0}, {"member": "Ti₅Si₃(0001)", "note": "Perhaps lower in rev-vdW-DF2, r²SCAN+rVV10, optB88-vdW and RPBE. Any metal from the precursor by itself grows at this compound face's rates, though it would soon cover the face, so such growth may be false. The precursor's carbon has no sink in the model's main runs, so any that stays shuts the face, and limits the growth by assumption. A lack of deposition by the precursor alone, or a window's upper end, is therefore no sign that it's stable. In the other limit, if its carbon can also become graphite with no barrier, which may be too easy, the precursor alone first goes on depositing at 425 °C in rev-vdW-DF2. Only bare C atoms and chains become graphite, so any other fragments can jam the face, and delay that by over 100 K. TiCl3 leaves as fast as its vapour pressure in the model allows at 200 °C in r²SCAN+rVV10. That rate is an upper bound, and the pressure can be several powers of ten off, so any etching, onset or end of growth there is unsure. Near or below the simulated amounts of C*, DFT's layers rebuild the face or react, so their saturation is unsure, and a real face may go on reacting.", "rev-vdW-DF2": 323.0, "r²SCAN+rVV10": 323.0, "optB88-vdW": 323.0, "RPBE": 323.0}], "agreement": {"margin": 25.0, "all methods but RPBE": {"on_each_member's_sign": {"agree": 4, "disagree": 0}, "on_each_pair's_order": {"agree": 0, "disagree": 0, "too_close_to_tell": 6}}, "all methods": {"on_each_member's_sign": {"agree": 4, "disagree": 0}, "on_each_pair's_order": {"agree": 0, "disagree": 0, "too_close_to_tell": 6}}, "r²SCAN+rVV10 against rev-vdW-DF2": {"on_each_member's_sign": {"agree": 4, "disagree": 0}, "on_each_pair's_order": {"agree": 0, "disagree": 0, "too_close_to_tell": 6}, "mean_difference": 0.0, "mean_absolute_difference_as_percent_of_the_mean_size": 0.0, "mean_absolute_difference_in_changes_between_members_as_percent_of_their_mean_size": null}, "optB88-vdW against rev-vdW-DF2": {"on_each_member's_sign": {"agree": 4, "disagree": 0}, "on_each_pair's_order": {"agree": 0, "disagree": 0, "too_close_to_tell": 6}, "mean_difference": 0.0, "mean_absolute_difference_as_percent_of_the_mean_size": 0.0, "mean_absolute_difference_in_changes_between_members_as_percent_of_their_mean_size": null}, "RPBE against rev-vdW-DF2": {"on_each_member's_sign": {"agree": 2, "disagree": 0}, "on_each_pair's_order": {"agree": 0, "disagree": 0, "too_close_to_tell": 1}, "mean_difference": 0.0, "mean_absolute_difference_as_percent_of_the_mean_size": 0.0, "mean_absolute_difference_in_changes_between_members_as_percent_of_their_mean_size": null}}}, {"quantity": "the lowest temperature at which the precursor by itself goes on depositing if its carbon can also become graphite with no barrier, in K", "methods_and_checks": ["Our own mean-field simulations of thermal ALD on one face of the film, every 25 °C from 50 to 650 °C, with rate constants from plane-wave DFT: rev-vdW-DF2's structures and vibrations, and each functional's single points. Doses are 10 Pa of the precursor for 2 s and 100 Pa of each co-reactant for 10 s. optB88-vdW is close kin to rev-vdW-DF2, and RPBE has no dispersion, which can give a molecule a false barrier to landing. The model has only the film's own surface and buries free carbon only where a quantity says so, so it can miss the decomposition that ends a real window. It assumes that by-products never return, so that an uphill cycle can run, that a dose of Si or B limits itself, and that just one layer of a compound film can react in a cycle, and mixes freely. It also assumes that H and a co-reactant's own species don't crowd the precursor's, though in DFT's layers they do. Many windows rest on that, so a note gives rev-vdW-DF2's value with shared crowding where it differs. Each cycle has its own list of steps, whose choice can change a carbon-bearing precursor's growth hundreds of times, and decide whether there is any. A full layer can jam, since a step's products need their whole size in it, which can give a false lack of growth. Growth can be very sensitive to those sizes: making one residue 7% smaller cut one cycle's a hundredfold, and giving fragments that differ only in H their own sizes, in place of one, moved some onsets by over 200 K, in several functionals alike. Growth counts as the film's where it's near its composition, the precursor doesn't go on depositing with its residues, and no one foreign solid stays favoured, with over one atom a nm² of its foreign elements on the face, through all the doses (in unlimited growth, the precursor's) of the last cycle, or of most of the last ones where they swing. One usually is after some dose, so a real film may be impure. Growth doesn't count as self-limited where a longer dose of the precursor, or of a co-reactant with Al or Zn, was found to raise the deposit steeply, to several layers. All four functionals put every checked deposition from a halide, a carbonyl or RuO4 too far uphill, by about half of its enthalpy's mean size, so a lack of growth, or etching, may be false even where they agree. This model missed our pass mark against published processes (70% of each outcome right, and temperatures within 50 K, better than guessing their median and 75% in order). So did an earlier version, whose cases guided its changes. It ran at its own doses, on flat faces, and is fitted to no case, but wasn't built blind to any. Growth counted, self-limited or not, at any temperature that the paper tried, unless one foreign solid stayed favoured. The figures are rev-vdW-DF2's. Its new cases are too few for a pass. Of 6 processes that grew the metal, it grew it in 3, but all of those are just old cases with one more dose. In 6 that grew an oxide or a nitride, it grew no metal, but nothing else either. For 7 precursors, its temperatures of decomposition were a mean 219 K from the published ones (42% of the absolute temperature; +162 K with its sign), or 120 K (23%; +40 K) if their carbon can become graphite, against 85 K for guessing their median. Many of the published ones are only upper bounds, and one is disputed. On the old cases, which are no test of the changes, it grew the metal in 19 of the 24 that did (RPBE in 4, and rev-vdW-DF2 in 2 if every adsorbate crowds every other), and wrongly in 3 of the 11 that didn't. It was off by 78 K (16%; +58 K) in 18 lowest reported temperatures of growth, against 47 K for guessing, and by 267 K (50%; +255 K) in 8 of decomposition, or 126 K (24%; +37 K) with graphite, against 86 K. Temperatures outside 50 to 650 °C count as those ends, and without graphite 9 of the 15 precursors didn't decompose below 650 °C. Most of the processes that grew the metal burn the ligands of Ru, Rh or Ir, and none confirms the model's growth from a chloride, or of a silicide or an aluminide. The model also missed our pass mark on published processes for Co, Cu, Ni, Pt, W and four nitrides, with no silicide or aluminide among them. They were listed beforehand, but the model was then changed after runs on closely related cycles, and a few weren't calculated. In rev-vdW-DF2 it grew the metal in 13 of 15 that did (7 if every adsorbate crowds every other, and 4 in RPBE), though two of those were only a Cu precursor's own decomposition. The count stayed at 13 until more of nitrogen's steps were added, which made it 14, but that came after these results had been seen, so the gain is no test. It grew the metal in just 2 of 12 more that had been set aside as poorer tests. It grew a conducting nitride in 2 of 10 that did, and only from 450 °C. Of 28 that gave an oxide, another nitride or nothing, it wrongly grew the conductor in 11 (4 with that crowding), and nothing in 14. With O₂ or O₃ as the only co-reactant, all 12 processes of Co, Cu, Ni and W really gave oxides, but it gave the metal in 7. It was off by a mean 122 K (23% of the absolute temperature; +89 K with its sign) in 11 lowest reported temperatures of growth, most of all on the nitrides, against 79 K for guessing their median. In 11 temperatures of decomposition, many only bounds and none on Cu or Ni, it was off by 264 K (51%; +264 K), or 135 K (26%; +84 K) with graphite, against 66 K. Those figures count as 650 °C the 2 that didn't grow below that, and the 7 that didn't decompose (1 with graphite)."], "members": [{"member": "C49-TiSi₂(021)", "note": "No temperature can be given in RPBE. With shared crowding, 498 K. The precursor's carbon has no sink in the model's main runs, so any that stays shuts the face, and limits the growth by assumption. A lack of deposition by the precursor alone, or a window's upper end, is therefore no sign that it's stable. In the other limit, if its carbon can also become graphite with no barrier, which may be too easy, the precursor alone first goes on depositing at 200 °C in rev-vdW-DF2. Only bare C atoms and chains become graphite, so any other fragments can jam the face, and delay that by over 100 K. In optB88-vdW the equations couldn't be integrated at some temperatures up to 400 °C, which count as giving no growth.", "rev-vdW-DF2": 473.0, "r²SCAN+rVV10": 523.0, "optB88-vdW": 473.0}, {"member": "C54-TiSi₂(111)", "note": "No temperature can be given in RPBE. The precursor's carbon has no sink in the model's main runs, so any that stays shuts the face, and limits the growth by assumption. A lack of deposition by the precursor alone, or a window's upper end, is therefore no sign that it's stable. In the other limit, if its carbon can also become graphite with no barrier, which may be too easy, the precursor alone first goes on depositing at 200 °C in rev-vdW-DF2. Only bare C atoms and chains become graphite, so any other fragments can jam the face, and delay that by over 100 K. Near or below the simulated amounts of C*, DFT's layers rebuild the face or react, so their saturation is unsure, and a real face may go on reacting.", "rev-vdW-DF2": 473.0, "r²SCAN+rVV10": 523.0, "optB88-vdW": 473.0}, {"member": "C54-TiSi₂(131)", "note": "With shared crowding, 498 K. Its outcome depends on steps whose tops weren't found. Any metal from the precursor by itself grows at this compound face's rates, though it would soon cover the face, so such growth may be false. The precursor's carbon has no sink in the model's main runs, so any that stays shuts the face, and limits the growth by assumption. A lack of deposition by the precursor alone, or a window's upper end, is therefore no sign that it's stable. In the other limit, if its carbon can also become graphite with no barrier, which may be too easy, the precursor alone first goes on depositing at 275 °C in rev-vdW-DF2. Only bare C atoms and chains become graphite, so any other fragments can jam the face, and delay that by over 100 K. TiCl3 leaves as fast as its vapour pressure in the model allows at 200 to 225 °C in r²SCAN+rVV10; 225 to 250 °C in optB88-vdW. That rate is an upper bound, and the pressure can be several powers of ten off, so any etching, onset or end of growth there is unsure.", "rev-vdW-DF2": 548.0, "r²SCAN+rVV10": 548.0, "optB88-vdW": 548.0, "RPBE": 598.0}, {"member": "Ti₅Si₃(0001)", "note": "With shared crowding, 548 K. Any metal from the precursor by itself grows at this compound face's rates, though it would soon cover the face, so such growth may be false. The precursor's carbon has no sink in the model's main runs, so any that stays shuts the face, and limits the growth by assumption. A lack of deposition by the precursor alone, or a window's upper end, is therefore no sign that it's stable. In the other limit, if its carbon can also become graphite with no barrier, which may be too easy, the precursor alone first goes on depositing at 425 °C in rev-vdW-DF2. Only bare C atoms and chains become graphite, so any other fragments can jam the face, and delay that by over 100 K. TiCl3 leaves as fast as its vapour pressure in the model allows at 200 °C in r²SCAN+rVV10. That rate is an upper bound, and the pressure can be several powers of ten off, so any etching, onset or end of growth there is unsure. Near or below the simulated amounts of C*, DFT's layers rebuild the face or react, so their saturation is unsure, and a real face may go on reacting.", "rev-vdW-DF2": 698.0, "r²SCAN+rVV10": 723.0, "optB88-vdW": 648.0, "RPBE": 598.0}], "agreement": {"margin": 25.0, "all methods but RPBE": {"on_each_member's_sign": {"agree": 4, "disagree": 0}, "on_each_pair's_order": {"agree": 3, "disagree": 0, "too_close_to_tell": 3}}, "all methods": {"on_each_member's_sign": {"agree": 4, "disagree": 0}, "on_each_pair's_order": {"agree": 2, "disagree": 0, "too_close_to_tell": 4}}, "r²SCAN+rVV10 against rev-vdW-DF2": {"on_each_member's_sign": {"agree": 4, "disagree": 0}, "on_each_pair's_order": {"agree": 3, "disagree": 0, "too_close_to_tell": 3}, "mean_difference": 31.2, "mean_absolute_difference_as_percent_of_the_mean_size": 5.7, "mean_absolute_difference_in_changes_between_members_as_percent_of_their_mean_size": 23.3}, "optB88-vdW against rev-vdW-DF2": {"on_each_member's_sign": {"agree": 4, "disagree": 0}, "on_each_pair's_order": {"agree": 5, "disagree": 0, "too_close_to_tell": 1}, "mean_difference": -12.5, "mean_absolute_difference_as_percent_of_the_mean_size": 2.3, "mean_absolute_difference_in_changes_between_members_as_percent_of_their_mean_size": 20.0}, "RPBE against rev-vdW-DF2": {"on_each_member's_sign": {"agree": 2, "disagree": 0}, "on_each_pair's_order": {"agree": 0, "disagree": 0, "too_close_to_tell": 1}, "mean_difference": -25.0, "mean_absolute_difference_as_percent_of_the_mean_size": 12.0, "mean_absolute_difference_in_changes_between_members_as_percent_of_their_mean_size": 100.0}}}, {"quantity": "the width of the film's window of self-limited growth up to 400 °C, in K (25 for each temperature in it)", "methods_and_checks": ["Our own mean-field simulations of thermal ALD on one face of the film, every 25 °C from 50 to 650 °C, with rate constants from plane-wave DFT: rev-vdW-DF2's structures and vibrations, and each functional's single points. Doses are 10 Pa of the precursor for 2 s and 100 Pa of each co-reactant for 10 s. optB88-vdW is close kin to rev-vdW-DF2, and RPBE has no dispersion, which can give a molecule a false barrier to landing. The model has only the film's own surface and buries free carbon only where a quantity says so, so it can miss the decomposition that ends a real window. It assumes that by-products never return, so that an uphill cycle can run, that a dose of Si or B limits itself, and that just one layer of a compound film can react in a cycle, and mixes freely. It also assumes that H and a co-reactant's own species don't crowd the precursor's, though in DFT's layers they do. Many windows rest on that, so a note gives rev-vdW-DF2's value with shared crowding where it differs. Each cycle has its own list of steps, whose choice can change a carbon-bearing precursor's growth hundreds of times, and decide whether there is any. A full layer can jam, since a step's products need their whole size in it, which can give a false lack of growth. Growth can be very sensitive to those sizes: making one residue 7% smaller cut one cycle's a hundredfold, and giving fragments that differ only in H their own sizes, in place of one, moved some onsets by over 200 K, in several functionals alike. Growth counts as the film's where it's near its composition, the precursor doesn't go on depositing with its residues, and no one foreign solid stays favoured, with over one atom a nm² of its foreign elements on the face, through all the doses (in unlimited growth, the precursor's) of the last cycle, or of most of the last ones where they swing. One usually is after some dose, so a real film may be impure. Growth doesn't count as self-limited where a longer dose of the precursor, or of a co-reactant with Al or Zn, was found to raise the deposit steeply, to several layers. All four functionals put every checked deposition from a halide, a carbonyl or RuO4 too far uphill, by about half of its enthalpy's mean size, so a lack of growth, or etching, may be false even where they agree. This model missed our pass mark against published processes (70% of each outcome right, and temperatures within 50 K, better than guessing their median and 75% in order). So did an earlier version, whose cases guided its changes. It ran at its own doses, on flat faces, and is fitted to no case, but wasn't built blind to any. Growth counted, self-limited or not, at any temperature that the paper tried, unless one foreign solid stayed favoured. The figures are rev-vdW-DF2's. Its new cases are too few for a pass. Of 6 processes that grew the metal, it grew it in 3, but all of those are just old cases with one more dose. In 6 that grew an oxide or a nitride, it grew no metal, but nothing else either. For 7 precursors, its temperatures of decomposition were a mean 219 K from the published ones (42% of the absolute temperature; +162 K with its sign), or 120 K (23%; +40 K) if their carbon can become graphite, against 85 K for guessing their median. Many of the published ones are only upper bounds, and one is disputed. On the old cases, which are no test of the changes, it grew the metal in 19 of the 24 that did (RPBE in 4, and rev-vdW-DF2 in 2 if every adsorbate crowds every other), and wrongly in 3 of the 11 that didn't. It was off by 78 K (16%; +58 K) in 18 lowest reported temperatures of growth, against 47 K for guessing, and by 267 K (50%; +255 K) in 8 of decomposition, or 126 K (24%; +37 K) with graphite, against 86 K. Temperatures outside 50 to 650 °C count as those ends, and without graphite 9 of the 15 precursors didn't decompose below 650 °C. Most of the processes that grew the metal burn the ligands of Ru, Rh or Ir, and none confirms the model's growth from a chloride, or of a silicide or an aluminide. The model also missed our pass mark on published processes for Co, Cu, Ni, Pt, W and four nitrides, with no silicide or aluminide among them. They were listed beforehand, but the model was then changed after runs on closely related cycles, and a few weren't calculated. In rev-vdW-DF2 it grew the metal in 13 of 15 that did (7 if every adsorbate crowds every other, and 4 in RPBE), though two of those were only a Cu precursor's own decomposition. The count stayed at 13 until more of nitrogen's steps were added, which made it 14, but that came after these results had been seen, so the gain is no test. It grew the metal in just 2 of 12 more that had been set aside as poorer tests. It grew a conducting nitride in 2 of 10 that did, and only from 450 °C. Of 28 that gave an oxide, another nitride or nothing, it wrongly grew the conductor in 11 (4 with that crowding), and nothing in 14. With O₂ or O₃ as the only co-reactant, all 12 processes of Co, Cu, Ni and W really gave oxides, but it gave the metal in 7. It was off by a mean 122 K (23% of the absolute temperature; +89 K with its sign) in 11 lowest reported temperatures of growth, most of all on the nitrides, against 79 K for guessing their median. In 11 temperatures of decomposition, many only bounds and none on Cu or Ni, it was off by 264 K (51%; +264 K), or 135 K (26%; +84 K) with graphite, against 66 K. Those figures count as 650 °C the 2 that didn't grow below that, and the 7 that didn't decompose (1 with graphite)."], "members": [{"member": "C49-TiSi₂(021)", "note": "The precursor's carbon has no sink in the model's main runs, so any that stays shuts the face, and limits the growth by assumption. A lack of deposition by the precursor alone, or a window's upper end, is therefore no sign that it's stable. In the other limit, if its carbon can also become graphite with no barrier, which may be too easy, the precursor alone first goes on depositing at 200 °C in rev-vdW-DF2. Only bare C atoms and chains become graphite, so any other fragments can jam the face, and delay that by over 100 K. In optB88-vdW the equations couldn't be integrated at some temperatures up to 400 °C, which count as giving no growth.", "rev-vdW-DF2": 0.0, "r²SCAN+rVV10": 0.0, "optB88-vdW": 0.0, "RPBE": 0.0}, {"member": "C54-TiSi₂(111)", "note": "The precursor's carbon has no sink in the model's main runs, so any that stays shuts the face, and limits the growth by assumption. A lack of deposition by the precursor alone, or a window's upper end, is therefore no sign that it's stable. In the other limit, if its carbon can also become graphite with no barrier, which may be too easy, the precursor alone first goes on depositing at 200 °C in rev-vdW-DF2. Only bare C atoms and chains become graphite, so any other fragments can jam the face, and delay that by over 100 K. TiCl3 leaves as fast as its vapour pressure in the model allows at 200 to 225 °C in r²SCAN+rVV10. That rate is an upper bound, and the pressure can be several powers of ten off, so any etching, onset or end of growth there is unsure. Up to 400 °C the film is etched as TiCl4 in only some functionals (250 to 375 °C in optB88-vdW), so that may be their error. Near or below the simulated amounts of C* and Si*, DFT's layers rebuild the face or react, so their saturation is unsure, and a real face may go on reacting.", "rev-vdW-DF2": 0.0, "r²SCAN+rVV10": 0.0, "optB88-vdW": 0.0, "RPBE": 0.0}, {"member": "C54-TiSi₂(131)", "note": "With shared crowding, 0 K. The precursor's own deposition leaves 0 K of rev-vdW-DF2's window if its carbon can also become graphite with no barrier. At 300 °C rev-vdW-DF2 favours solid C after Ti(CH3)Cl3, by 1.02 eV an atom; and C after Si2Cl6, by 0.77 eV an atom. The model keeps such atoms on top, for another dose to remove, so a real film may be less pure, or that solid. Its outcome depends on steps whose tops weren't found. Any metal from the precursor by itself grows at this compound face's rates, though it would soon cover the face, so such growth may be false. The precursor's carbon has no sink in the model's main runs, so any that stays shuts the face, and limits the growth by assumption. A lack of deposition by the precursor alone, or a window's upper end, is therefore no sign that it's stable. In the other limit, if its carbon can also become graphite with no barrier, which may be too easy, the precursor alone first goes on depositing at 275 °C in rev-vdW-DF2. Only bare C atoms and chains become graphite, so any other fragments can jam the face, and delay that by over 100 K. TiCl3 leaves as fast as its vapour pressure in the model allows at 175 to 225 °C in rev-vdW-DF2; 200 to 250 °C in r²SCAN+rVV10; 225 to 275 °C in optB88-vdW. That rate is an upper bound, and the pressure can be several powers of ten off, so any etching, onset or end of growth there is unsure. Growth counts as self-limited at 450 to 525 °C in optB88-vdW, though it's unlimited at a lower temperature. Only thresholds tell the two apart, so it may still rise in step with the dose. Growth counts as self-limited at 375 to 400 °C in optB88-vdW, but may not be saturated, since at up to 100 K less the deposit rises steeply with a longer dose. At 225 to 250 °C in rev-vdW-DF2; 250 °C in r²SCAN+rVV10; 250 °C in optB88-vdW the cycles don't settle, but swing, and their mean is given. Such swings need the model's uniform layer, and may not be real. In rev-vdW-DF2 at 250 and 400 °C a dose converts or removes nearly all of the main solid in the one layer within reach, so with a deeper reach it might go on.", "r²SCAN+rVV10": 0.0, "optB88-vdW": 0.0, "RPBE": 0.0}, {"member": "Ti₅Si₃(0001)", "note": "Any metal from the precursor by itself grows at this compound face's rates, though it would soon cover the face, so such growth may be false. The precursor's carbon has no sink in the model's main runs, so any that stays shuts the face, and limits the growth by assumption. A lack of deposition by the precursor alone, or a window's upper end, is therefore no sign that it's stable. In the other limit, if its carbon can also become graphite with no barrier, which may be too easy, the precursor alone first goes on depositing at 425 °C in rev-vdW-DF2. Only bare C atoms and chains become graphite, so any other fragments can jam the face, and delay that by over 100 K. TiCl3 leaves as fast as its vapour pressure in the model allows at 200 °C in r²SCAN+rVV10. That rate is an upper bound, and the pressure can be several powers of ten off, so any etching, onset or end of growth there is unsure. Up to 400 °C the film is etched as TiCl3 in only some functionals (375 to 400 °C in rev-vdW-DF2; 375 to 400 °C in optB88-vdW), so that may be their error. Up to 400 °C the film is etched as TiCl4 in only some functionals (350 °C in optB88-vdW), so that may be their error. Near or below the simulated amounts of C*, DFT's layers rebuild the face or react, so their saturation is unsure, and a real face may go on reacting.", "rev-vdW-DF2": 0.0, "r²SCAN+rVV10": 0.0, "optB88-vdW": 0.0, "RPBE": 0.0}]}]}